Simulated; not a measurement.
{"subject": "The ideal tensile strength of the Σ3 (112)[1-10] symmetric tilt boundary of NiAl (CsCl type)", "series": ["Tensile strength of grain boundaries in NiAl (CsCl type): symmetric tilt about [1-10]", "Tensile strength of grain boundaries in NiAl (CsCl type): symmetric tilt about [-111]", "Tensile strength of grain boundaries in NiAl (CsCl type): the misorientation of the (111) twin, on other planes through [1-10]", "Tensile strength of the Σ3 (112)[1-10] symmetric tilt boundary in CsCl type crystals"], "method": "Plane-wave PAW DFT in VASP 6.6.1 (our patched build, which its runs name), at 0 K, without vibrations or spin–orbit coupling. A periodic bicrystal is stretched along its boundaries' normal, with its width held at the bulk's and no shear strain, and its atoms are relaxed at each step. The strength is the highest normal stress on that path. r²SCAN, PBEsol and RPBE each have a path of their own, on their own lattice and with their own random shaking. The cell is too small for a crack or a dislocation to start locally, so this is an ideal strength, far above a real one. The cell has 44 sites, is 4.0 Å across at its narrowest, and has two equivalent boundaries about 13 Å apart. Their starting form was proposed by a search on potentials, relaxed by DFT in our DFT code, and scaled to VASP's lattice. Strains count from that clean cell's height. The steps are of 3% strain, until the stress has fallen by a fifth, or for three steps after its highest. A bicrystal goes on past such a fall while it has slid more than it has opened, and for up to six steps after its highest while its stress is rising again. Two more, of 1.5% and 0.75%, then start from the highest point so far, and from any earlier peak that it fell a fifth from. Each step's start is shaken by 0.02 Å, and relaxed without symmetry, by an optimiser of ours, to 0.008 eV/Å, or until its stress is 30% under the highest. So a stress that is marked as not fully relaxed shows only where we stopped, and might have fallen to nothing. No test for saddles follows, and the highest point usually lies slightly past an instability. The perfect crystal is stretched along the same direction, but unshaken and in its smallest cell, so no slip or longer wave can lower its strength. The datasets are Al and Ni, the cutoff is 450 eV, and the Gaussian smearing is 0.15 eV. The bicrystal's mesh is 7×6×1. Stresses are corrected for the basis's own (Pulay) stress, which was found from the bulk's energies, and is +0.1 GPa in r²SCAN. The k-points that are listed for the lattice's runs are counted before the crystal's symmetry reduced them. The paths have no spin. r²SCAN's highest point is also solved from a start with parallel moments on its transition metals, though a rough first run in PBEsol can remove weak ones.", "known_errors": "In our tests, other shaking and a finer k-mesh changed 15 strengths of six boundaries by a median 2%, but one by over 10% (Cu with Bi), and moved Cu's stresses before the peak by up to 9% of its strength, and Al's by about 5%. Merely rerunning an Ir boundary that rearranges changed its strength by up to 12%. Doubling the cell's narrow side lowered the strength of Mo's Σ5 (310) by 11%, and made the Σ3 (111) of Mo and W give way sooner too, but didn't change that of NiAl's Σ5 (310). A second code, our DFT code, with the unstretched cell's height and shear relaxed, gave seven r²SCAN strengths from 5% lower to 0.5% higher. ", "lab_check": "Ideal strengths of grain boundaries have no lab check, as real ones fail from flaws at far lower stresses.", "the_perfect_crystal": {"strain_percent_and_stress_GPa": {"r²SCAN": [[0.0, 0.1], [3.0, 9.0], [6.0, 15.6], [9.0, 20.4], [12.0, 23.9], [15.0, 26.4], [18.0, 28.2], [21.0, 29.3], [24.0, 29.7], [25.5, 29.7], [26.25, 29.7], [27.0, 29.6], [30.0, 29.3], [33.0, 28.9]], "PBEsol": [[0.0, 0.1], [3.0, 8.5], [6.0, 14.8], [9.0, 19.4], [12.0, 22.7], [15.0, 25.1], [18.0, 26.7], [21.0, 27.6], [24.0, 28.0], [27.0, 28.0], [27.75, 28.0], [28.5, 27.9], [30.0, 27.8], [33.0, 27.5], [36.0, 27.2]], "RPBE": [[0.0, 0.1], [3.0, 7.4], [6.0, 12.8], [9.0, 16.7], [12.0, 19.5], [15.0, 21.4], [18.0, 22.7], [21.0, 23.4], [24.0, 23.6], [24.75, 23.6], [25.5, 23.6], [27.0, 23.5], [30.0, 23.3], [33.0, 23.0]]}, "strength_GPa": {"r²SCAN": 29.7, "PBEsol": 28.0, "RPBE": 23.6}, "r²SCAN_at_the_highest_stress": {"mean_sideways_stress_GPa": 14.9, "shear_stress_on_the_plane_GPa": 2.0}}, "the_boundary": {"strain_percent_and_stress_GPa": {"r²SCAN": [[0.0, -0.3], [3.0, 7.6], [6.0, 14.0], [9.0, 19.1], [12.0, 22.7], [15.0, 25.0], [15.75, 25.3], [16.5, 24.4], [18.0, 17.4, "not fully relaxed"]], "PBEsol": [[0.0, -0.3], [3.0, 7.3], [6.0, 13.4], [9.0, 18.3], [12.0, 21.8], [13.5, 23.0], [14.25, 23.5], [15.0, 21.3], [18.0, 14.7, "not fully relaxed"]], "RPBE": [[0.0, -0.3], [3.0, 6.2], [6.0, 11.5], [9.0, 15.7], [12.0, 18.6], [15.0, 20.3], [15.75, 18.9], [16.5, 12.7, "not fully relaxed"], [18.0, 14.1, "not fully relaxed"]]}, "strength_GPa": {"r²SCAN": 25.3, "PBEsol": 23.5, "RPBE": 20.3}, "r²SCAN_at_the_highest_stress": {"mean_sideways_stress_GPa": 12.0, "shear_stress_on_the_plane_GPa": 0.0}, "r²SCAN_structures": {"most_stretched_bond": {"atoms": "Ni–Ni", "length_A": {"at_0_percent": 2.52, "at_the_highest_stress": 3.23}, "its_nearer_atom_from_a_boundary_A": 1.3}, "roomiest_hole": {"at_0_percent": {"radius_to_the_nearest_nucleus_A": 1.8, "that_atom's_first_distance_from_a_boundary_A": 1}, "at_the_highest_stress": {"radius_to_the_nearest_nucleus_A": 2.0, "that_atom's_first_distance_from_a_boundary_A": 1}, "at_18_percent_not_fully_relaxed": {"radius_to_the_nearest_nucleus_A": 2.6, "that_atom's_first_distance_from_a_boundary_A": 0}}, "largest_sideways_slip_between_neighbours_A": {"at_the_highest_stress": 0.3, "at_18_percent_not_fully_relaxed": 0.7}}}, "result": {"strength_GPa": {"r²SCAN": 25.3, "PBEsol": 23.5, "RPBE": 20.3}, "change_from_the_perfect_crystal_percent": {"r²SCAN": -14.6, "PBEsol": -16.1, "RPBE": -14.0}, "agreement": "The methods span 20% of the highest strength. In r²SCAN, PBEsol and RPBE it's weaker than the perfect crystal."}, "structure": {"about": "The bicrystal at its highest stress, relaxed in r²SCAN, in Cartesian Å. Its boundaries began near 0.5 and 0.0 of its height.", "cell": [[4.048, 0.0, 0.0], [0.0, 4.957, 0.0], [0.0, 0.0, 30.02]], "atoms": ["Al 3.04 1.31 0.00", "Ni 3.04 3.82 -0.01", "Ni 1.01 5.41 1.61", "Al 1.01 2.94 1.47", "Ni 3.04 2.03 2.72", "Al 3.04 4.51 2.80", "Al 1.02 1.10 4.18", "Ni 1.02 3.59 3.98", "Al 3.04 2.65 5.44", "Ni 3.04 0.17 5.62", "Ni 1.02 1.69 6.94", "Al 1.02 4.17 6.80", "Al 3.04 0.80 8.21", "Ni 3.04 3.29 8.07", "Ni 1.02 4.81 9.40", "Al 1.02 2.33 9.57", "Ni 3.04 1.39 11.02", "Al 3.04 3.88 10.83", "Al 1.01 0.46 12.21", "Ni 1.01 2.95 12.29", "Al 3.04 2.03 13.53", "Ni 3.04 -0.44 13.40", "Al 1.01 3.65 15.01", "Ni 1.01 1.14 14.98", "Ni 3.04 -0.45 16.63", "Al 3.04 2.02 16.48", "Ni 1.01 2.93 17.73", "Al 1.01 0.45 17.81", "Al 3.03 3.86 19.19", "Ni 3.03 1.37 18.99", "Al 1.01 2.31 20.45", "Ni 1.01 4.80 20.63", "Ni 3.03 3.28 21.95", "Al 3.03 0.79 21.81", "Al 1.01 4.17 23.22", "Ni 1.01 1.68 23.08", "Ni 3.03 0.16 24.41", "Al 3.03 2.64 24.58", "Ni 1.01 3.58 26.04", "Al 1.01 1.09 25.84", "Al 3.04 4.51 27.22", "Ni 3.04 2.02 27.30", "Al 1.01 2.93 28.55", "Ni 1.01 5.41 28.41"]}, "run_times": ["r²SCAN stresses of the perfect crystal, for its lattice, in VASP (2 atoms): 147 s on 16 vCPUs (AMD EPYC).", "PBEsol stresses of the perfect crystal, for its lattice, in VASP (2 atoms): 54 s on 16 vCPUs (AMD EPYC).", "RPBE stresses of the perfect crystal, for its lattice, in VASP (2 atoms): 96 s on 16 vCPUs (AMD EPYC).", "r²SCAN relaxation in VASP, 9 runs (44 atoms): 577 to 5,428 s each on 32 vCPUs (AMD EPYC, Intel Xeon).", "r²SCAN single point from other starting moments in VASP (44 atoms): 770 s on 32 vCPUs (AMD EPYC).", "PBEsol relaxation in VASP, 9 runs (44 atoms): 463 to 3,262 s each on 32 vCPUs (AMD EPYC, Intel Xeon).", "RPBE relaxation in VASP, 9 runs (44 atoms): 365 to 4,968 s each on 32 vCPUs (AMD EPYC, Intel Xeon).", "r²SCAN relaxation in VASP, 14 runs (2 atoms): 67 to 137 s each on 16 vCPUs (AMD EPYC, Intel Xeon).", "r²SCAN single point from other starting moments in VASP (2 atoms): 196 s on 16 vCPUs (AMD EPYC).", "PBEsol relaxation in VASP, 15 runs (2 atoms): 22 to 65 s each on 16 vCPUs (AMD EPYC, Intel Xeon).", "RPBE relaxation in VASP, 14 runs (2 atoms): 28 to 94 s each on 16 vCPUs (AMD EPYC)."]}